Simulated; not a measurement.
{"property": "nucleation of a metal on a surface: a small cluster, flat against heaped", "metal": "Rh", "atoms": 4, "substrate": "bare β-Si₃N₄(0001)", "series": ["Rh clusters on bare β-Si₃N₄(0001), by the number of atoms", "Clusters of 4 atoms on bare β-Si₃N₄(0001), by the metal", "Clusters of 4 Rh atoms, by the substrate"], "slab": "The slab was cut from the bulk crystal, with five atomic planes. Its lowest layers are held at the bulk's places, and their cut bonds are capped with H. Its top was annealed with the learned potential PET-MAD-S 1.6, and r²SCAN+rVV10 then chose among several forms. Its cell has 123 atoms. This is the cleaved face, whose threefold Si and twofold N atoms have states in the gap. The crystal's own narrow channels run straight through the slab, to its held back. So a structure in which the slab's atoms have moved far can count some of that gain as binding.", "method": "Plane-wave PAW DFT, with a dipole correction, a 2×2 k-mesh and 0.03 eV of Gaussian smearing, from which the energies are extrapolated to none. r²SCAN+rVV10 (cutoff 510 eV) chose the structures. PBEsol (510 eV) and rev-vdW-DF2 (510 eV) relaxed those again wherever they give a value, with no wider search. All are on r²SCAN+rVV10's lattice. HSE06+D3(BJ) (510 eV) gives single points on r²SCAN+rVV10's structures. In the DFT code each final energy had a search for lower electronic states with collinear spins, which doesn't try every magnetic order. There is no spin–orbit, zero-point or thermal term, and no vibrations were calculated. The free atom is in each method's lowest state, which needn't be the real atom's.", "search": "The learned potentials PET-MAD-S v1.6.0 and PET-OMat-S v1.0.0 (with D3) and a third one relaxed 490 random, grown and altered starts, and any that split or came within 4.3 Å of its periodic image was dropped. r²SCAN+rVV10 at 450 eV on a 1×1 k-mesh shifted off Γ began to relax 20 of their low structures, and went on with 7, of which 3 had the full settings. A potential also chose some of the relaxations' steps, but every structure here ends on DFT's own forces (at most 0.06 eV/Å, or 0.08 in the other relaxed methods).", "definitions": "A cluster is heaped if an atom sits on top of others, or stands over 1.2 Å above one and clearly further from the slab, so an upright one counts. Any other is called flat, and can be tilted, puckered or even three-dimensional. Either may be a saddle. One under which a bond of the slab has parted counts apart, as reacted. Reactions, alloying and defects weren't searched for. But for their difference, the energies are of the lower of flat and heaped, and a positive binding is a gain.", "known_errors": "This method missed our own marks against measurements. In r²SCAN+rVV10, dimers' binding on metals had a median error of 47% (0.09 eV; always guessing the measured median gives 34%), too strong in 6 of 14, with the right sign in 10 of 11 changes over 0.1 eV. Lone atoms' binding, nearly all on metals, had a median error of 26% (0.53 eV; always guessing the measured median gives 15%), too strong in 21 of 26, with the right sign in 48 of 62 changes over 0.1 eV. Whether the flat cluster of six is the lower gave the observed wetting in 50 of 59 pairs, and wrongly said 'wets' in 9 and 'does not wet' in 0, while guessing that metals alone are wetted gets 50. No nitride, silica or passivated face was among these. A search of twice the effort from another seed, on 25 random pairs of this sort, ended over 0.1 eV lower for 8 of 129 structures and as much higher for 1 (by at most 1.2 eV, or 11% of that one's binding against free atoms). It found 6 forms that the first hadn't, and missed 3. With a denser mesh (and a metal one layer thicker) or a wider sheet, the binding per atom of 12 clusters of four against free atoms moved by at most 0.09 eV (2%). Heaped less flat moved by at most 0.11 eV (10% of its mean size), but for one case whose new search missed the lowest heap, by 2.0 eV.", "doubts": ["Some of these results are doubtful; see the notes after them."], "energies_eV": {"heaped less flat, for the whole cluster (positive if flat is lower)": {"r²SCAN+rVV10": 0.89, "PBEsol": 0.8, "rev-vdW-DF2": 0.79, "HSE06+D3(BJ)": 1.24}, "binding per atom, against lone adatoms": {"r²SCAN+rVV10": 0.1, "PBEsol": 0.03, "rev-vdW-DF2": 0.12, "HSE06+D3(BJ)": 0.11}, "binding of the last atom, against a lone adatom": {"r²SCAN+rVV10": -0.38, "PBEsol": -0.31, "rev-vdW-DF2": -0.24}, "energy per atom over the bulk metal": {"r²SCAN+rVV10": 0.64, "PBEsol": 0.77, "rev-vdW-DF2": 0.66}, "binding per atom, against free atoms": {"r²SCAN+rVV10": 5.14, "PBEsol": 5.91, "rev-vdW-DF2": 5.45, "HSE06+D3(BJ)": 4.72}, "binding against two clusters, of 2 and 2 atoms": {"r²SCAN+rVV10": -0.11, "PBEsol": -0.4, "rev-vdW-DF2": -0.22, "HSE06+D3(BJ)": 0.13}}, "agreement_on_the_sign": {"heaped less flat, for the whole cluster (positive if flat is lower)": "all 4 methods agree", "binding per atom, against lone adatoms": "too close to tell, as a value is within 0.04 eV of zero"}, "structures_in_r²SCAN+rVV10": {"surface_cell_ang": [[13.16, 0.0], [-6.58, 11.4]], "flat": {"shape": "planar", "raised_atoms": 0, "distances_between_neighbours_ang": [2.58, 2.75, 2.82, 3.05], "each_atom's_nearest_in_the_slab_ang": ["N 1.95", "N 1.99", "N 2.05, N 2.31", "N 1.98"], "heights_over_the_clean_slab's_highest_atom_but_H_ang": [1.1, 1.15, 0.52, 1.2], "largest_move_of_a_slab_atom_but_H_ang": 0.43, "bader_charge_e": -0.34, "atoms'_Hirshfeld_moments_muB": [0.0, 0.3, 0.8, 0.5], "moment_of_the_cell_muB": 2.0, "highest_filled_and_lowest_empty_level_on_the_mesh_from_the_vacuum_eV": [-4.88, -4.24], "binding_within_the_cluster_lifted_off_and_frozen_eV": 5.73, "binding_of_that_frozen_cluster_to_the_slab_eV": 14.85, "distance_to_its_periodic_image_ang": 8.4, "atoms_from_its_middle_ang": ["Rh -0.66 0.13 0.11", "Rh -0.36 -2.43 0.16", "Rh -0.91 3.11 -0.47", "Rh 1.93 -0.80 0.21"], "nearest_slab_atoms_ang": ["N -0.08 1.40 -1.25", "N 2.44 -2.04 -1.25", "N -1.79 -2.49 -1.22", "Si 1.66 0.99 -1.18", "Si 1.27 -3.27 -1.22", "Si -2.31 -0.85 -1.18", "N -1.76 5.12 -1.22", "N -2.03 2.77 -2.60", "Si 1.25 4.06 -1.29", "Si -1.30 4.37 -2.71", "N 0.38 4.05 -2.81", "Si -1.03 1.34 -2.74", "Si 2.90 -1.24 -2.69", "Si -1.36 -3.34 -2.66", "N 0.38 -3.48 -2.71", "N 2.12 0.31 -2.72", "N -2.02 -0.05 -2.72", "N 2.31 2.63 -1.01"]}, "heaped": {"shape": "three-dimensional", "raised_atoms": 1, "distances_between_neighbours_ang": [2.42, 2.45, 2.46, 2.55, 2.97], "each_atom's_nearest_in_the_slab_ang": ["N 1.97, Si 2.25", "N 1.98", "N 1.98", "N 3.21"], "heights_over_the_clean_slab's_highest_atom_but_H_ang": [1.14, 1.06, 1.03, 2.58], "largest_move_of_a_slab_atom_but_H_ang": 0.44, "bader_charge_e": -0.23, "atoms'_Hirshfeld_moments_muB": [0.4, 0.0, 0.6, 0.7], "moment_of_the_cell_muB": 2.0, "highest_filled_and_lowest_empty_level_on_the_mesh_from_the_vacuum_eV": [-4.95, -4.39], "binding_within_the_cluster_lifted_off_and_frozen_eV": 8.18, "binding_of_that_frozen_cluster_to_the_slab_eV": 11.51, "distance_to_its_periodic_image_ang": 9.7, "atoms_from_its_middle_ang": ["Rh 1.93 -0.31 -0.32", "Rh -1.63 1.30 -0.39", "Rh -0.38 -1.39 -0.42", "Rh 0.08 0.40 1.13"], "nearest_slab_atoms_ang": ["N 2.35 -1.61 -1.74", "N -1.77 -1.91 -1.72", "N -0.26 1.83 -1.72", "Si 1.41 1.45 -1.63", "Si -2.48 -0.35 -1.71", "Si 1.12 -2.81 -1.65", "Si -1.15 1.86 -3.18", "N -4.17 2.16 -1.65", "N -2.16 0.44 -3.22", "Si 2.77 -0.75 -3.17", "N 1.99 0.80 -3.17", "N 0.28 -3.01 -3.17", "Si -1.44 -2.84 -3.14"]}}, "states_in_HSE06+D3(BJ)": {"flat": {"moment_of_the_cell_muB": 0.0, "highest_filled_and_lowest_empty_level_on_the_mesh_from_the_vacuum_eV": [-5.31, -3.83]}, "heaped": {"moment_of_the_cell_muB": 2.0, "highest_filled_and_lowest_empty_level_on_the_mesh_from_the_vacuum_eV": [-5.6, -3.97]}, "clean slab": {"band_edges_from_the_vacuum_on_a_3x3_mesh_through_Gamma_eV": [-6.75, -3.02]}, "D3's_part_of_heaped_less_flat_which_can_jump_with_coordination_eV": 0.18}, "lone_adatom": {"binding_against_the_free_atom_eV": {"r²SCAN+rVV10": 5.04, "PBEsol": 5.88, "rev-vdW-DF2": 5.33, "HSE06+D3(BJ)": 4.61}, "in_r²SCAN+rVV10": {"each_atom's_nearest_in_the_slab_ang": ["N 2.05, N 2.31"], "heights_over_the_clean_slab's_highest_atom_but_H_ang": [0.3], "largest_move_of_a_slab_atom_but_H_ang": 0.36, "bader_charge_e": 0.24, "atoms'_Hirshfeld_moments_muB": [0.9], "moment_of_the_cell_muB": 1.0, "highest_filled_and_lowest_empty_level_on_the_mesh_from_the_vacuum_eV": [-5.86, -4.64]}}, "free_atom's_unpaired_electrons": {"r²SCAN+rVV10": 3.0, "PBEsol": 3.0, "rev-vdW-DF2": 3.0, "HSE06+D3(BJ)": 3.0}, "bulk_metal_cohesive_energy_eV": {"r²SCAN+rVV10": 5.79, "PBEsol": 6.67, "rev-vdW-DF2": 6.11}, "clean_slab_in_r²SCAN+rVV10": {"band_edges_from_the_vacuum_on_a_3x3_mesh_through_Gamma_eV": [-6.19, -3.34]}, "other_runs": "Those of the lone adatom, the clean slab and the other references are in this pair's record of two atoms, and each smaller cluster's in its own.", "notes_on_the_results": {"doubts": ["An atom of the heaped cluster of 3 lies 1.2 Å below the slab's highest atom but H, and so in the surface or a hollow of it.", "The program questioned the state or energy of the heaped cluster in HSE06+D3(BJ) (unconfirmed_state)."]}, "run_times": ["relaxations with a learned potential, and not DFT, 5 runs (127 atoms): 1 to 26 s each on one shared H100.", "search for a cluster's structures on the learned potential PET-MAD-S v1.6.0 (127 atoms): 1,482 s on 8 vCPUs (AMD EPYC).", "search for a cluster's structures on the learned potential PET-OMat-S v1.0.0 (127 atoms): 479 s on 8 vCPUs (AMD EPYC).", "r²SCAN+rVV10 points of a first look at a cluster, in the DFT code, 8 runs (127 atoms): 165 to 357 s each on 8 vCPUs (AMD EPYC, Intel Xeon).", "r²SCAN+rVV10 points of a first look at a cluster (first steps chosen on PET-MAD-S v1.6.0, corrected to them), in the DFT code, 6 runs (127 atoms): 167 to 779 s each on 8 vCPUs (AMD EPYC, Intel Xeon).", "r²SCAN+rVV10 points of a first look at a cluster (first steps chosen on PET-OMat-S v1.0.0, corrected to them), in the DFT code, 6 runs (127 atoms): 143 to 567 s each on 8 vCPUs (AMD EPYC, Intel Xeon).", "r²SCAN+rVV10 points that relax a cluster, in the DFT code, 4 runs (127 atoms): 88 to 376 s each on 8 vCPUs (AMD EPYC, Intel Xeon).", "r²SCAN+rVV10 points that relax a cluster (first steps chosen on PET-OMat-S v1.0.0, corrected to them), in the DFT code, 2 runs (127 atoms): 94 to 392 s each on 8 vCPUs (AMD EPYC, Intel Xeon).", "r²SCAN+rVV10 points that relax a cluster (first steps chosen on PET-MAD-S v1.6.0, corrected to them), in the DFT code (127 atoms): 186 s on 8 vCPUs (Intel Xeon).", "r²SCAN+rVV10 points that relax a cluster, with the search for lower states, in the DFT code, 3 runs (127 atoms): 303 to 565 s each on 16 vCPUs (AMD EPYC).", "PBEsol points that relax a cluster, with the search for lower states, in the DFT code, 2 runs (127 atoms): 291 to 364 s each on 16 vCPUs (Intel Xeon).", "rev-vdW-DF2 points that relax a cluster, with the search for lower states, in the DFT code, 2 runs (127 atoms): 229 to 582 s each on 16 vCPUs (AMD EPYC, Intel Xeon).", "HSE06+D3(BJ) single point of a cluster on its slab, with the search for lower states, in the DFT code, 2 runs (127 atoms): 126 to 213 s each on one H200.", "r²SCAN+rVV10 single points of a cluster lifted off its slab, with the search for lower states, in the DFT code, 2 runs (4 atoms): 768 to 879 s each on 8 vCPUs (AMD EPYC, Intel Xeon)."]}